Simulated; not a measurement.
{"reaction": "MoH2(EtCp)2 + CH3 → MoH2(cyclo[C(CHCH3)CHCHCHCH])(EtCp) + CH4", "what": "Abstraction in the gas: CH3 takes H from C.", "abbreviations": {"EtCp": "ethylcyclopentadienyl, C7H9"}, "about": "One reaction of two uncharged molecules in the gas. The first is a precursor for atomic layer or chemical vapour deposition, a fragment of one or the product of its earlier exchanges, and the other a co-reactant, etchant, by-product or radical that it may meet. Such reactions run where doses overlap, and are only analogues of those on a surface. The reaction was listed by rule, so the same pair may react faster in another way, and its molecules may never have been made. Each is taken as a monomer, though some, such as BH3 and many of Al's, dimerise. Formulas show which atoms are joined, and no multiple bonds.", "method": {"program": "PySCF 2.15.1, in Gaussian basis sets with density fitting. Elements beyond Kr have scalar-relativistic core potentials, and lighter ones no relativity.", "search": "The learned potential OrbMol-v2 searched each molecule's shapes, conformers and spins. It sought the path from random guesses with the bonds half made, and by drawing the free molecules together, and followed each saddle down on both sides. Isomers of one complex are taken to interconvert freely.", "structures": "The lowest few forms of each molecule and the lowest path's saddles were relaxed in ωB97X-D3(BJ), in def2-TZVP with def2-SVP on C and H. So were that path's intermediates, and the reactants' complex and the deepest one where the potential binds them by over 34 kJ/mol, in one whole spin. That functional also gave the harmonic vibrations (by finite differences), the dipoles, the Mayer bond orders and the Hirshfeld charges, whose free atoms are spherical, spin-restricted Hartree–Fock ones.", "energies": "Single points on those structures in def2-TZVPD, with no counterpoise correction. ωB97M-V is the main method, and each molecule has the spin that is lowest in it. Open shells are unrestricted, and so is a singlet saddle, pair's complex or molecule with a partly filled d shell, where ωB97X-D3(BJ) finds that lower. Those states were tested for stability only in that functional, from which the others start. The d⁰ molecules of Cr, Ru and Os were tested too, unless a doubt says otherwise, but are taken as open shells only where all four functionals prefer that by 8 kJ/mol or more, since exact exchange favours it. Other singlet molecules are restricted and untested. r²SCAN has no exact exchange, and usually puts barriers too low. Spin–orbit coupling is left out, but for the levels of free O, OH and halogen atoms, which are from separate first-order PBE0 runs in our DFT code.", "thermal_terms": "Ideal gases at 1 bar, of rigid rotors with unscaled harmonic vibrations, each in one conformer. The entropy of modes under about 100 cm⁻¹ is damped by Grimme's formula. All the methods share these terms.", "rates": "Transition-state theory from the free reactants over each saddle, with Eckart's tunnelling. That is in series with their meeting, as hard spheres 5 Å across, and with the products' parting, by detailed balance with such a meeting (or for a single product, with its falling apart at kT/h). They're forward rates, in the limit of high pressure, with any complex in a steady state. An error of 10 kJ/mol changes one eightfold at 300 °C. The shared entropies' error can be tenfold too, and isn't in the spread."}, "known_errors": ["Against measurements on small molecules, ωB97M-V missed three of our five marks. Its reaction enthalpies are off by 7 kJ/mol on average (8%) in 27 cases with no transition metal, which passed, and by 20 (24%) in 14 with one, which missed. Its 16 rates of abstraction are off threefold on average, which passed. Its 12 other rates are off twentyfold, and their changes between like cases by 106%, which missed. The worst are its only two of transition metals: Ti(NMe2)4 with NH3 is ten million times too slow, for no known reason, and Fe(CO)4 with H2, which changes spin, 20,000 times too fast. Its 20 activation energies are off by 7 kJ/mol (42%), which missed. In that order CCSD(T), which lacks that Ti case, is off by 6%, 16%, elevenfold, eightfold and 21%. Four more cases have no calculated rate. Nearly all the rates are of silanes and germanes, and none is of Mo, W, Ru, Rh or Ir, nor of an exchange between centres, a silylation, an addition to an oxo or a transfer of O.", "In 47 random cases with a rate, most of them small, a separate search from other random starts gave one over ten times higher in 1 (2%), by 300,000 times, and over ten times lower in 2.", "DFT refines only the potential's lowest saddle for a stage, unless that fails. "], "molecules": {"MoH2(EtCp)2": {"spin": "singlet", "reacting_bonds": ["C–H 1.10 Å, order 0.94"], "charges_e": ["Mo +0.35", "C -0.07"], "dipole_D": 0.99, "symmetry_number": 1}, "CH3": {"spin": "doublet", "dipole_D": 0.0, "symmetry_number": 6}, "MoH2(cyclo[C(CHCH3)CHCHCHCH])(EtCp)": {"spin": "doublet", "charges_e": ["Mo +0.36"], "dipole_D": 1.31, "symmetry_number": 1}, "CH4": {"spin": "singlet", "reacting_bonds": ["C–H 1.10 Å, order 1.00"], "dipole_D": 0.0, "symmetry_number": 12}}, "reaction_enthalpy_at_298_K_kJ_mol": {"ωB97M-V": -62.9, "PW6B95-D3(BJ)": -76.5, "PBE0-D3(BJ)": -70.5, "r²SCAN-D4": -73.7, "range": "13.6 kJ/mol, 19% of their mean size", "signs": "agree"}, "of_which_zero_point_kJ_mol": 1.9, "reaction_entropy_at_298_K_J_mol_K": 1.6, "ωB97M-V_reaction_free_energy_at_1_bar_kJ_mol": {"100 °C": -63.4, "200 °C": -63.4, "300 °C": -63.2, "400 °C": -63.0}, "paths": [{"whole_spin": "doublet", "tries": 224, "path": "The lowest found. A lower one may exist.", "stages": [{"saddle_between": "the reactants' complex and the products' complex, by descents on the potential, whose saddle is like this one", "imaginary_mode_cm-1": "1754i", "enthalpy_over_the_free_reactants_at_298_K_kJ_mol": {"ωB97M-V": 37.5, "PW6B95-D3(BJ)": 26.9, "PBE0-D3(BJ)": 22.6, "r²SCAN-D4": 21.6, "range": "15.9 kJ/mol, 59% of their mean size", "signs": "agree"}, "of_which_zero_point_kJ_mol": -3.4, "entropy_at_298_K_J_mol_K": -139.2, "parting": ["C–H 1.29 Å, order 0.53"], "forming": ["C–H 1.40 Å, order 0.51"], "charge_on_the_first_reactants_atoms_e": 0.02, "spin_on_them": 0.47, "structure_Å": "Mo 0.00 0.00 0.00; C 2.97 -0.37 2.86; H 2.94 -1.07 2.02; H 3.77 0.37 2.66; H 3.27 -0.93 3.76; C 1.63 0.29 3.06; H 1.59 0.95 3.94; H 0.81 -0.66 3.41; C 1.04 0.97 1.87; C -0.29 1.47 1.76; H -1.05 1.36 2.53; C -0.44 2.15 0.52; H -1.32 2.69 0.19; C 0.82 2.06 -0.16; H 1.06 2.51 -1.12; C 1.73 1.31 0.66; H 2.77 1.10 0.44; C 1.83 -3.58 -0.04; H 2.00 -4.58 0.39; H 2.09 -2.83 0.72; H 2.53 -3.46 -0.89; C 0.38 -3.42 -0.49; H -0.30 -3.61 0.36; H 0.15 -4.18 -1.26; C 0.04 -2.07 -1.07; C 0.94 -1.16 -1.71; H 2.01 -1.30 -1.83; C 0.15 -0.07 -2.21; H 0.53 0.77 -2.79; C -1.22 -0.30 -1.88; H -2.08 0.32 -2.15; C -1.27 -1.53 -1.17; H -2.17 -2.00 -0.77; H -1.36 -0.42 0.88; H 0.53 -1.19 1.04; C 0.01 -1.74 3.77; H -0.95 -1.51 3.30; H 0.53 -2.60 3.33; H -0.01 -1.75 4.87"}], "lowest_complexes_found": [{"what": "the reactants' complex", "enthalpy_over_the_free_reactants_at_298_K_kJ_mol": {"ωB97M-V": -4.3, "PW6B95-D3(BJ)": -4.6, "PBE0-D3(BJ)": -5.3, "r²SCAN-D4": -3.0, "range": "2.3 kJ/mol, of values near zero", "signs": "agree"}, "entropy_at_298_K_J_mol_K": -95.4, "parting": ["C–H 1.10 Å, order 0.94"], "forming": ["C–H 3.34 Å, order 0.00"], "charge_on_the_first_reactants_atoms_e": 0.01, "spin_on_them": 0.02}]}], "rates": {"°C": [100, 200, 300, 400], "log10_rate_constant_cm3_per_molecule_and_s": {"ωB97M-V": [-18.0, -17.2, -16.5, -16.0], "PW6B95-D3(BJ)": [-16.6, -16.1, -15.6, -15.2], "PBE0-D3(BJ)": [-16.1, -15.6, -15.2, -14.9], "r²SCAN-D4": [-16.0, -15.5, -15.1, -14.8], "range": [2.0, 1.7, 1.4, 1.2]}, "ωB97M-V_log10_chance_per_collision": [-8.8, -8.0, -7.4, -6.9], "ωB97M-V_limited_at_300_°C_by": "a saddle", "ωB97M-V_tunnelling_factor_at_the_highest_saddle": [9.3, 3.7, 2.4, 1.9]}, "run_times": ["search over shapes, conformers and spins, with the learned potential OrbMol-v2, 2 runs (34 to 35 atoms): 283 to 359 s each on 16 vCPUs (AMD EPYC, Intel Xeon).", "ωB97X-D3(BJ) relaxations and vibrations, and single points in four functionals, in PySCF, 2 runs (34 to 35 atoms): 4,807 to 7,894 s each on 16 vCPUs (AMD EPYC).", "search over shapes, conformers and spins, with the learned potential OrbMol-v2, 2 runs (4 to 5 atoms): 9 to 13 s each on 4 vCPUs (AMD EPYC, Intel Xeon).", "ωB97X-D3(BJ) relaxations and vibrations, and single points in four functionals, in PySCF, 2 runs (4 to 5 atoms): 15 to 17 s each on 4 vCPUs (AMD EPYC).", "search for a reaction's path, with the learned potential OrbMol-v2, 2 runs (39 atoms): 2,065 to 2,846 s each on 16 vCPUs (AMD EPYC).", "ωB97X-D3(BJ) saddle search and vibrations, and single points in four functionals, in PySCF (39 atoms): 14,691 s on 16 vCPUs (AMD EPYC).", "ωB97X-D3(BJ) relaxation of a complex, its vibrations, and single points in four functionals, in PySCF (39 atoms): 13,141 s on 16 vCPUs (AMD EPYC)."]}